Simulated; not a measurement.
{"material": "Ia-3 La₂O₃(110) on I4/mcm SrS₂(100)", "family": "junctions of semiconductors and insulators", "design": {"substrate": "SrS2", "film": "La2O3 Ia-3", "fit": 1}, "method": "One abrupt interface between two stoichiometric slabs in vacuum, at 0 K, with the film strained to the substrate. Indices are on the axes of each space group's standard setting. Each crystal was relaxed beforehand in r²SCAN+rVV10 in VASP. The learned potential PET-MAD ranked its faces and endings, and with D3 chose the arrangement, and but for magnetic metals and some other magnets set the film's thinning and inner displacements and each slab's far face, which DFT holds as they are. r²SCAN+rVV10 in our DFT code (PAW, 480 eV, dipole correction) relaxed up to 6 Å on each side of the interface, and the same atoms of each slab alone, for up to three pairs of endings. The values are those of the pair with the highest work of separation less the cost of its two cuts, which is the potential's less what the bare slabs gain in DFT. Band edges are those of the unstrained bulk crystals in HSE06, plus any spin–orbit shift from r²SCAN in VASP, lined up by the atoms' potentials in each slab's middle, and followed to the interface along any field there.", "check_against_measurements": {"summary": "The valence offsets were compared with published measurements on 103 pairs, whatever face was measured, and the conduction offsets on 40, many of them derived from measured gaps. They were 0.91 and 0.93 eV off (root mean square). Half of the valence offsets were within 0.38 eV, but 19 missed by over 1 eV, and the worst by 3.9 eV. Sorted afterwards, those with a face that is said to be made neutral by a partly filled plane, or with a warning of a field, did no better than predicting no change, and those with a gap of over 6 eV were about 1.2 eV off. The work and the dipole are unchecked. About a fifth of the library was added after this comparison: most of its magnets, ordered alloys and semimetals, every crystal of over 24 atoms, and those with Pr, Nd or a noble gas.", "properties": {"valence offset": {"bar": "missed, with a mean error in a change of 0.92 eV, against a bar of 0.35 and 1.76 for predicting no change", "least_change_taken_as_resolved": "0.95 eV"}, "conduction offset": {"bar": "missed, with a mean error in a change of 0.70 eV, against a bar of 0.35 and 1.42 for predicting no change", "least_change_taken_as_resolved": "0.95 eV"}}}, "known_limit": "Our DFT code often warns that a k-mesh, which is shifted off Γ, lacks the crystal's symmetry. For 107 bulk crystals with that warning, the HSE06 gaps were within 0.1 eV of VASP's. Its effect on the slabs is untested.", "warnings": ["Only those faces of La₂O₃ that have small cells were tried, so it may have one of lower energy.", "Nothing tests how far the two crystals would react in time, or whether this interface could be grown. Other faces, endings or oxygen contents can give very different values."], "caution": "Some of these results are doubtful; see the notes after them.", "substrate": {"formula": "SrS2", "space_group": "I4/mcm", "lattice_lengths_A": [6.103, 6.103, 7.635], "face": "(100)", "cells_in_the_ending": 1, "outer_planes_before_relaxing": "S₂, Sr₂ at 0.7 Å, S₂ at 1.5 Å", "on_the_relaxed_bare_face": "each element's outermost atom lies at a depth of 0.0 Å for S and 0.9 Å for Sr", "hse06_gap_eV": 2.38, "r2scan_rvv10_gap_without_spin_orbit_coupling_eV": 1.68, "spin_orbit_coupling_included": true, "bare_ionisation_energy_eV": 4.91, "bare_electron_affinity_eV": 2.53}, "film": {"formula": "La2O3", "space_group": "Ia-3", "lattice_lengths_A": [11.335, 11.335, 11.335], "face": "(110)", "cells_in_the_ending": 1, "outer_planes_before_relaxing": "La₃O₄, LaO₂ at 0.4 Å, LaO₃ at 2.0 Å, La₃O₃ at 2.4 Å", "on_the_relaxed_bare_face": "each element's outermost atom lies at a depth of 0.0 Å for La and 0.0 Å for O", "note": "The lattice lengths are the unstrained crystal's, and the bare levels the strained film's.", "hse06_gap_eV": 4.91, "r2scan_rvv10_gap_without_spin_orbit_coupling_eV": 3.78, "spin_orbit_coupling_included": true, "bare_ionisation_energy_eV": 5.15, "bare_electron_affinity_eV": 0.24}, "fit": "2 cells of La₂O₃(110) on 4 of SrS₂(100), with [1-11] along [011], in 186.4 Å² and 344 atoms; the film is strained by +4.7% and −2.0% in the plane and −1.5% along its normal", "values": {"valence_offset_eV": -1.86, "conduction_offset_eV": 0.67, "work_of_separation_J_per_m2": 0.77, "shortest_distance_across_A": 2.36, "interface_dipole_eV": -1.62, "alignment": "straddling (type I), with the lower conduction edge in SrS₂ and the higher valence edge in SrS₂"}, "standard_errors": {}, "definitions": {"valence_offset_eV": "The film's valence edge less the substrate's.", "conduction_offset_eV": "The film's conduction edge less the substrate's.", "work_of_separation_J_per_m2": "The energy to part the interface into two relaxed slabs, with the film still strained.", "shortest_distance_across_A": "The shortest distance between an atom of the substrate and one of the film.", "interface_dipole_eV": "How far joining raises the film's levels against the substrate's, from where a common vacuum level puts them."}, "search": ["the learned potential PET-MAD, with D3's dispersion, relaxed 32 placings of 2 pairs of endings, and has a work of separation of 0.82 J/m² for this one", "SrS₂ ends, before relaxing and in one cell of its face, in S₂, Sr₂ at 0.7 Å, S₂ at 1.5 Å", "La₂O₃ ends, before relaxing and in one cell of its face, in La₃O₄, LaO₂ at 0.4 Å, LaO₃ at 2.0 Å, La₃O₃ at 2.4 Å"], "other_endings": ["in the same DFT with La₂O₃ ending in LaO₃, La₃O₃ at 0.4 Å, La₃O₄ at 2.2 Å, LaO₂ at 2.5 Å, which ranks 0.05 J/m² behind: valence offset −2.11 eV, conduction offset +0.42 eV, dipole −1.76 eV and work of separation 0.71 J/m², with a bare ionisation energy of 5.26 eV for La₂O₃ and O–Sr nearest across (its joined cell's furthest atom, of O, moved 1.33 Å; less sure, for a rearranged joined cell and the start of a reaction or of mixing)"], "bonding": "shortest distance across 2.36 Å (O–Sr, the film's atom first); contacts within 1.17 times their covalent radii and 0.7 Å of both atoms' shortest: O–Sr 4.3 per nm² at 2.36–2.91 Å, La–S 7.0 per nm² at 2.81–3.65 Å, La–Sr 0.5 per nm² at 3.64 Å", "structure": {"cell_A": [[6.103, 7.635, 0.0], [-12.206, 15.271, 0.0], [0.0, 0.0, 50.4]], "symbols": "S S Sr Sr S S S S Sr Sr S S S S Sr Sr S S S S Sr Sr S S S S Sr Sr S S S S Sr Sr S S S S Sr Sr S S S S Sr Sr S S S S Sr Sr S S S S Sr Sr S S S S Sr Sr S S S S Sr Sr S S S S Sr Sr S S S S Sr Sr S S S S Sr Sr S S S S Sr Sr S S S S Sr Sr S S S S Sr Sr S S S S Sr Sr S S S S Sr Sr S S S S Sr Sr S S S S Sr Sr S S S S Sr Sr S S S S Sr Sr S S O La O O La La O O La O La O O O La La O O O La O La O O La La O O La O La O O O La La O O O La O La O O La La O O La O La O O O La La O O O La O La O O La La O O La O La O O O La La O O O La O La O O La La O O La O La O O O La La O O O La O La O O La La O O La O La O O O La La O O O La O La O O La La O O La O La O O O La La O O O La O La O O La La O O La O La O O O La La O O O La O La O O La La O O La O La O O O La La O O O La O La O O La La O O La O La O O O La La O O O La", "substrate_atoms": 144, "positions_from_the_learned_potential_A": [[-5.21, 7.64, 6.85], [-0.89, 11.45, 6.85], [-3.05, 13.36, 7.74], [-3.05, 9.55, 7.74], [-0.66, 15.27, 8.28], [-5.44, 11.46, 8.28], [-2.35, 11.45, 9.97], [-3.75, 7.64, 9.96], [-6.1, 9.54, 10.66], [-6.1, 13.36, 10.66], [-3.83, 11.45, 11.47], [-2.27, 15.27, 11.47], [-5.36, 7.64, 13.0], [-0.74, 11.45, 13.0], [-3.05, 13.36, 13.74], [-3.05, 9.54, 13.74], [-0.74, 15.27, 14.49], [-5.36, 11.45, 14.49], [-2.31, 11.45, 16.05], [-3.79, 7.64, 16.05], [-6.1, 9.54, 16.79], [-6.1, 13.36, 16.79], [-3.79, 11.45, 17.54], [-2.31, 15.27, 17.54], [-5.38, 7.65, 19.05], [-0.72, 11.47, 19.02], [-3.12, 13.37, 19.79], [-3.04, 9.55, 19.77], [-0.83, 15.4, 20.48], [-5.46, 11.42, 20.62], [-2.18, 11.46, 21.87], [-3.88, 7.61, 21.93], [-5.88, 9.43, 23.07], [-6.01, 13.36, 22.97], [-3.76, 11.35, 23.18], [-1.99, 15.06, 24.1], [-5.21, 15.27, 6.85], [-6.99, 11.45, 6.85], [-9.15, 13.36, 7.74], [-3.05, 17.18, 7.74], [-6.76, 15.27, 8.28], [-5.44, 19.09, 8.28], [-8.45, 11.45, 9.97], [-3.75, 15.27, 9.96], [-6.1, 17.18, 10.66], [-6.1, 21.0, 10.66], [-3.83, 19.09, 11.47], [-8.37, 15.27, 11.47], [-5.36, 15.27, 13.0], [-6.85, 11.45, 13.0], [-9.15, 13.36, 13.74], [-3.05, 17.18, 13.74], [-6.85, 15.27, 14.49], [-5.36, 19.09, 14.49], [-8.41, 11.45, 16.05], [-3.79, 15.27, 16.05], [-6.1, 17.18, 16.79], [-6.1, 21.0, 16.79], [-3.79, 19.09, 17.54], [-8.41, 15.27, 17.54], [-5.32, 15.3, 19.13], [-6.89, 11.46, 19.06], [-9.17, 13.33, 19.86], [-3.05, 17.23, 19.89], [-6.82, 15.21, 20.61], [-5.41, 19.08, 20.74], [-8.17, 11.34, 22.35], [-3.5, 15.18, 22.57], [-6.21, 17.01, 22.82], [-6.1, 21.05, 23.18], [-3.76, 19.1, 23.57], [-8.44, 15.03, 23.55], [-11.31, 15.27, 6.85], [-6.99, 19.09, 6.85], [3.06, 5.73, 7.74], [-9.15, 17.18, 7.74], [5.44, 7.64, 8.28], [0.67, 3.82, 8.28], [-8.45, 19.09, 9.97], [-9.85, 15.27, 9.96], [0.0, 1.91, 10.66], [0.0, 5.73, 10.66], [2.28, 3.82, 11.47], [3.83, 7.64, 11.47], [-11.46, 15.27, 13.0], [-6.85, 19.09, 13.0], [3.05, 5.73, 13.74], [-9.15, 17.18, 13.74], [5.36, 7.64, 14.49], [0.74, 3.82, 14.49], [-8.41, 19.09, 16.05], [-9.9, 15.27, 16.05], [0.0, 1.91, 16.79], [-0.0, 5.73, 16.79], [2.31, 3.82, 17.54], [3.79, 7.64, 17.54], [-11.51, 15.27, 19.12], [-6.84, 19.07, 19.17], [3.11, 5.73, 19.88], [-9.15, 17.15, 19.83], [5.36, 7.64, 20.66], [0.8, 3.86, 20.58], [-8.44, 19.15, 22.43], [-9.96, 15.18, 22.11], [0.13, 1.98, 22.81], [-0.09, 5.77, 22.7], [2.21, 4.24, 23.85], [3.86, 7.73, 23.58], [0.89, 7.64, 6.85], [-0.89, 3.82, 6.85], [-3.05, 5.73, 7.74], [3.05, 9.55, 7.74], [-0.66, 7.64, 8.28], [0.67, 11.46, 8.28], [-2.35, 3.82, 9.97], [2.35, 7.64, 9.96], [0.0, 9.54, 10.66], [0.0, 13.36, 10.66], [2.28, 11.45, 11.47], [-2.27, 7.64, 11.47], [0.74, 7.64, 13.0], [-0.74, 3.82, 13.0], [-3.05, 5.73, 13.74], [3.05, 9.54, 13.74], [-0.74, 7.64, 14.49], [0.74, 11.45, 14.49], [-2.31, 3.82, 16.05], [2.31, 7.64, 16.05], [0.0, 9.54, 16.79], [-0.0, 13.36, 16.79], [2.31, 11.45, 17.54], [-2.31, 7.64, 17.54], [0.81, 7.61, 19.07], [-0.75, 3.79, 19.15], [-3.01, 5.72, 19.76], [3.01, 9.52, 19.9], [-0.66, 7.71, 20.58], [0.8, 11.4, 20.48], [-2.45, 3.93, 22.31], [2.08, 7.89, 22.48], [-0.33, 9.9, 23.62], [-0.08, 13.39, 22.32], [2.19, 11.9, 23.79], [-2.37, 7.82, 23.33], [-6.48, 22.42, 43.55], [0.72, 4.48, 43.51], [2.08, 6.37, 43.48], [0.5, 11.39, 43.38], [4.25, 5.4, 43.21], [2.73, 11.01, 43.3], [-1.05, 2.95, 43.32], [-2.86, 8.09, 42.94], [-10.53, 13.85, 43.1], [2.62, 3.47, 42.91], [5.26, 8.68, 41.83], [-3.51, 4.94, 41.68], [0.06, 5.51, 41.57], [2.84, 9.53, 41.6], [1.68, 7.38, 41.41], [-8.97, 16.9, 41.55], [-0.38, 8.67, 41.32], [4.04, 6.62, 41.22], [-10.84, 15.39, 41.3], [-2.01, 6.82, 41.22], [-9.5, 18.56, 39.77], [2.97, 11.07, 39.66], [-0.88, 2.32, 39.71], [-5.87, 19.81, 39.54], [-10.22, 13.89, 39.46], [0.47, 4.31, 39.46], [0.7, 11.8, 39.41], [1.78, 6.31, 39.23], [4.06, 5.24, 39.24], [-1.79, 5.32, 39.15], [-9.29, 17.16, 37.73], [-0.43, 8.54, 37.69], [2.98, 9.78, 37.67], [-10.92, 15.26, 37.58], [-0.77, 1.31, 37.51], [-2.3, 7.03, 37.51], [4.17, 6.83, 37.44], [0.88, 3.15, 37.34], [-7.73, 18.94, 37.34], [1.81, 7.71, 37.28], [-1.89, 5.31, 35.84], [-0.85, 10.11, 35.77], [-8.54, 15.96, 35.76], [1.9, 5.97, 35.62], [2.75, 11.01, 35.53], [-7.93, 20.55, 35.54], [-5.56, 19.86, 35.45], [-1.21, 2.23, 35.31], [0.25, 4.26, 35.3], [1.29, 9.07, 35.22], [-2.41, 6.66, 33.79], [4.08, 6.89, 33.73], [-10.63, 15.04, 33.73], [-7.83, 19.0, 33.63], [-8.98, 16.88, 33.56], [1.7, 7.35, 33.56], [1.17, 2.93, 33.49], [-3.58, 4.61, 33.4], [-0.17, 5.84, 33.38], [-0.46, 1.04, 33.33], [1.16, 9.04, 31.89], [-7.72, 20.6, 31.82], [-2.39, 8.05, 31.8], [-1.29, 2.6, 31.69], [0.46, 4.32, 31.59], [-10.22, 13.87, 31.59], [2.21, 6.05, 31.49], [-8.89, 15.87, 31.37], [2.54, 10.96, 31.36], [-6.35, 22.51, 31.28], [1.42, 7.6, 29.79], [1.12, 2.84, 29.79], [-7.76, 19.28, 29.82], [-0.19, 5.7, 29.61], [-2.3, 7.02, 29.63], [-0.75, 1.33, 29.7], [-3.44, 4.92, 29.71], [-0.59, 8.84, 29.45], [2.99, 9.37, 29.55], [-8.86, 17.19, 29.32], [5.77, 7.23, 28.05], [0.73, 4.34, 27.79], [2.24, 6.31, 27.77], [0.29, 11.69, 27.88], [-7.78, 20.43, 27.68], [2.74, 10.95, 27.73], [-0.99, 2.7, 27.63], [-2.65, 8.03, 27.47], [-10.37, 13.71, 27.5], [-9.3, 18.64, 27.31], [5.09, 8.5, 26.2], [-3.68, 5.4, 26.73], [-0.01, 5.49, 25.75], [2.76, 9.06, 26.43], [1.67, 7.26, 25.65], [-9.16, 17.09, 25.54], [-0.32, 8.44, 25.6], [-6.22, 20.71, 25.61], [0.8, 1.36, 25.01], [-2.03, 6.56, 25.79], [-3.43, 10.97, 43.55], [-2.33, 15.93, 43.51], [-7.08, 10.18, 43.48], [-8.65, 15.2, 43.38], [-4.9, 9.21, 43.21], [-6.43, 14.83, 43.3], [-4.1, 14.41, 43.32], [-5.91, 19.54, 42.94], [-1.38, 10.04, 43.1], [-0.43, 14.92, 42.91], [-3.89, 12.5, 41.83], [-6.56, 16.39, 41.68], [-2.99, 16.96, 41.57], [-6.31, 13.34, 41.6], [-7.48, 11.2, 41.41], [0.18, 13.09, 41.55], [-9.53, 12.49, 41.32], [-5.11, 10.43, 41.22], [-1.68, 11.57, 41.3], [-5.07, 18.27, 41.22], [-0.35, 14.74, 39.77], [-6.18, 14.89, 39.66], [-3.93, 13.78, 39.71], [-2.82, 8.35, 39.54], [-1.06, 10.07, 39.46], [-2.58, 15.76, 39.46], [-8.46, 15.62, 39.41], [-7.37, 10.13, 39.23], [-5.09, 9.05, 39.24], [-4.84, 16.77, 39.15], [-0.13, 13.34, 37.73], [-9.59, 12.36, 37.69], [-6.18, 13.59, 37.67], [-1.76, 11.44, 37.58], [-3.82, 12.76, 37.51], [-5.35, 18.48, 37.51], [-4.98, 10.64, 37.44], [-2.18, 14.6, 37.34], [-4.68, 7.49, 37.34], [-7.35, 11.53, 37.28], [-4.94, 16.76, 35.84], [-10.0, 13.93, 35.77], [0.61, 12.14, 35.76], [-7.25, 9.79, 35.62], [-6.4, 14.82, 35.53], [-4.88, 9.1, 35.54], [-2.5, 8.41, 35.45], [-4.26, 13.69, 35.31], [-2.8, 15.72, 35.3], [-7.86, 12.88, 35.22], [-5.46, 18.12, 33.79], [-5.08, 10.71, 33.73], [-1.47, 11.22, 33.73], [-4.78, 7.55, 33.63], [0.17, 13.06, 33.56], [-7.46, 11.16, 33.56], [-1.88, 14.38, 33.49], [-6.63, 16.06, 33.4], [-3.22, 17.29, 33.38], [-3.52, 12.49, 33.33], [-7.99, 12.86, 31.89], [-4.67, 9.14, 31.82], [-5.44, 19.5, 31.8], [-4.34, 14.05, 31.69], [-2.59, 15.78, 31.59], [-1.06, 10.05, 31.59], [-6.94, 9.87, 31.49], [0.26, 12.06, 31.37], [-6.61, 14.78, 31.36], [-3.29, 11.06, 31.28], [-7.83, 11.52, 29.67], [-1.99, 14.24, 29.8], [-4.62, 7.85, 29.77], [-3.29, 17.13, 29.76], [-5.34, 18.3, 29.81], [-3.85, 12.74, 29.59], [-6.61, 16.25, 29.43], [-9.92, 12.77, 29.56], [-6.17, 13.23, 29.42], [0.29, 13.46, 29.47], [-3.4, 11.01, 27.8], [-2.49, 15.81, 27.85], [-6.93, 10.1, 27.99], [-9.01, 15.65, 27.46], [-4.9, 9.04, 27.55], [-6.55, 14.48, 27.39], [-4.08, 14.02, 27.51], [-5.72, 19.3, 27.86], [-1.2, 9.92, 27.33], [-0.32, 14.75, 27.33], [-3.8, 12.26, 25.87], [-6.78, 16.89, 25.26], [-3.34, 17.51, 26.57], [-5.98, 13.04, 25.44], [-7.52, 11.14, 25.88], [0.26, 13.05, 25.95], [-8.18, 12.79, 27.33], [-5.41, 10.12, 25.46], [-1.27, 11.46, 25.42], [-5.26, 18.41, 25.85]], "relaxed_positions_A": [[-5.21, 7.64, 6.85], [-0.89, 11.45, 6.85], [-3.05, 13.36, 7.74], [-3.05, 9.55, 7.74], [-0.66, 15.27, 8.28], [-5.44, 11.46, 8.28], [-2.35, 11.45, 9.97], [-3.75, 7.64, 9.96], [-6.1, 9.54, 10.66], [-6.1, 13.36, 10.66], [-3.83, 11.45, 11.47], [-2.27, 15.27, 11.47], [-5.36, 7.64, 13.0], [-0.74, 11.45, 13.0], [-3.05, 13.36, 13.74], [-3.05, 9.54, 13.74], [-0.74, 15.27, 14.49], [-5.36, 11.45, 14.49], [-2.31, 11.45, 16.05], [-3.79, 7.64, 16.05], [-6.1, 9.54, 16.79], [-6.1, 13.36, 16.79], [-3.79, 11.45, 17.54], [-2.31, 15.27, 17.54], [-5.38, 7.65, 19.04], [-0.73, 11.47, 19.0], [-3.12, 13.37, 19.8], [-3.04, 9.54, 19.79], [-0.82, 15.37, 20.47], [-5.48, 11.42, 20.63], [-2.19, 11.46, 21.85], [-3.92, 7.61, 21.93], [-5.89, 9.44, 23.11], [-6.02, 13.37, 22.99], [-3.77, 11.36, 23.16], [-2.04, 15.06, 24.06], [-5.21, 15.27, 6.85], [-6.99, 11.45, 6.85], [-9.15, 13.36, 7.74], [-3.05, 17.18, 7.74], [-6.76, 15.27, 8.28], [-5.44, 19.09, 8.28], [-8.45, 11.45, 9.97], [-3.75, 15.27, 9.96], [-6.1, 17.18, 10.66], [-6.1, 21.0, 10.66], [-3.83, 19.09, 11.47], [-8.37, 15.27, 11.47], [-5.36, 15.27, 13.0], [-6.85, 11.45, 13.0], [-9.15, 13.36, 13.74], [-3.05, 17.18, 13.74], [-6.85, 15.27, 14.49], [-5.36, 19.09, 14.49], [-8.41, 11.45, 16.05], [-3.79, 15.27, 16.05], [-6.1, 17.18, 16.79], [-6.1, 21.0, 16.79], [-3.79, 19.09, 17.54], [-8.41, 15.27, 17.54], [-5.32, 15.31, 19.12], [-6.88, 11.46, 19.04], [-9.16, 13.33, 19.88], [-3.04, 17.23, 19.91], [-6.81, 15.21, 20.61], [-5.41, 19.09, 20.72], [-8.17, 11.35, 22.33], [-3.5, 15.18, 22.5], [-6.22, 17.03, 22.84], [-6.07, 21.08, 23.23], [-3.76, 19.1, 23.55], [-8.45, 15.05, 23.51], [-11.31, 15.27, 6.85], [-6.99, 19.09, 6.85], [3.06, 5.73, 7.74], [-9.15, 17.18, 7.74], [5.44, 7.64, 8.28], [0.67, 3.82, 8.28], [-8.45, 19.09, 9.97], [-9.85, 15.27, 9.96], [0.0, 1.91, 10.66], [0.0, 5.73, 10.66], [2.28, 3.82, 11.47], [3.83, 7.64, 11.47], [-11.46, 15.27, 13.0], [-6.85, 19.09, 13.0], [3.05, 5.73, 13.74], [-9.15, 17.18, 13.74], [5.36, 7.64, 14.49], [0.74, 3.82, 14.49], [-8.41, 19.09, 16.05], [-9.9, 15.27, 16.05], [0.0, 1.91, 16.79], [0.0, 5.73, 16.79], [2.31, 3.82, 17.54], [3.79, 7.64, 17.54], [-11.51, 15.28, 19.09], [-6.83, 19.07, 19.14], [3.11, 5.74, 19.91], [-9.14, 17.17, 19.84], [5.36, 7.65, 20.65], [0.79, 3.87, 20.59], [-8.41, 19.17, 22.38], [-9.96, 15.19, 22.06], [0.15, 1.98, 22.82], [-0.09, 5.75, 22.77], [2.26, 4.22, 23.81], [3.87, 7.74, 23.56], [0.89, 7.64, 6.85], [-0.89, 3.82, 6.85], [-3.05, 5.73, 7.74], [3.05, 9.55, 7.74], [-0.66, 7.64, 8.28], [0.67, 11.46, 8.28], [-2.35, 3.82, 9.97], [2.35, 7.64, 9.96], [0.0, 9.54, 10.66], [0.0, 13.36, 10.66], [2.28, 11.45, 11.47], [-2.27, 7.64, 11.47], [0.74, 7.64, 13.0], [-0.74, 3.82, 13.0], [-3.05, 5.73, 13.74], [3.05, 9.54, 13.74], [-0.74, 7.64, 14.49], [0.74, 11.45, 14.49], [-2.31, 3.82, 16.05], [2.31, 7.64, 16.05], [0.0, 9.54, 16.79], [0.0, 13.36, 16.79], [2.31, 11.45, 17.54], [-2.31, 7.64, 17.54], [0.79, 7.6, 19.07], [-0.74, 3.8, 19.14], [-3.01, 5.72, 19.77], [3.0, 9.52, 19.91], [-0.65, 7.68, 20.6], [0.79, 11.41, 20.46], [-2.45, 3.92, 22.27], [2.08, 7.86, 22.46], [-0.35, 9.9, 23.65], [-0.1, 13.37, 22.37], [2.18, 11.85, 23.76], [-2.38, 7.8, 23.3], [-6.48, 22.42, 43.6], [0.72, 4.48, 43.56], [2.07, 6.37, 43.52], [0.5, 11.39, 43.42], [4.25, 5.4, 43.25], [2.72, 11.01, 43.35], [-1.05, 2.96, 43.37], [-2.86, 8.09, 42.99], [-10.54, 13.86, 43.14], [2.62, 3.47, 42.96], [5.26, 8.68, 41.87], [-3.51, 4.94, 41.73], [0.06, 5.51, 41.62], [2.84, 9.53, 41.65], [1.68, 7.38, 41.46], [-8.98, 16.91, 41.6], [-0.38, 8.67, 41.37], [4.04, 6.62, 41.27], [-10.84, 15.39, 41.35], [-2.02, 6.82, 41.26], [-9.5, 18.57, 39.82], [2.97, 11.07, 39.71], [-0.88, 2.33, 39.75], [-5.87, 19.81, 39.58], [-10.22, 13.89, 39.51], [0.47, 4.31, 39.51], [0.69, 11.8, 39.45], [1.78, 6.31, 39.27], [4.06, 5.24, 39.28], [-1.79, 5.32, 39.19], [-9.29, 17.16, 37.78], [-0.44, 8.54, 37.74], [2.98, 9.78, 37.71], [-10.92, 15.26, 37.62], [-0.77, 1.31, 37.55], [-2.3, 7.03, 37.56], [4.17, 6.83, 37.49], [0.87, 3.15, 37.39], [-7.73, 18.94, 37.38], [1.81, 7.72, 37.33], [-1.89, 5.31, 35.89], [-0.85, 10.11, 35.82], [-8.54, 15.96, 35.81], [1.9, 5.97, 35.67], [2.75, 11.01, 35.58], [-7.93, 20.56, 35.58], [-5.56, 19.87, 35.5], [-1.21, 2.24, 35.35], [0.25, 4.27, 35.35], [1.29, 9.07, 35.27], [-2.41, 6.67, 33.83], [4.07, 6.89, 33.78], [-10.63, 15.04, 33.77], [-7.83, 19.01, 33.68], [-8.98, 16.88, 33.61], [1.7, 7.35, 33.6], [1.16, 2.93, 33.54], [-3.58, 4.61, 33.45], [-0.17, 5.84, 33.42], [-0.47, 1.04, 33.38], [1.16, 9.05, 31.94], [-7.72, 20.6, 31.86], [-2.39, 8.05, 31.85], [-1.29, 2.6, 31.73], [0.46, 4.33, 31.63], [-10.22, 13.87, 31.63], [2.21, 6.06, 31.53], [-8.89, 15.88, 31.41], [2.54, 10.96, 31.4], [-6.35, 22.51, 31.32], [1.42, 7.61, 29.84], [1.11, 2.85, 29.8], [-7.77, 19.27, 29.84], [-0.19, 5.71, 29.62], [-2.3, 7.03, 29.67], [-0.75, 1.33, 29.74], [-3.44, 4.92, 29.72], [-0.59, 8.85, 29.47], [3.0, 9.37, 29.58], [-8.86, 17.19, 29.37], [5.77, 7.23, 28.06], [0.74, 4.35, 27.83], [2.25, 6.32, 27.75], [0.28, 11.7, 27.87], [-7.78, 20.42, 27.73], [2.74, 10.95, 27.77], [-0.99, 2.72, 27.62], [-2.65, 8.04, 27.48], [-10.37, 13.7, 27.53], [-9.3, 18.63, 27.32], [5.09, 8.51, 26.22], [-3.66, 5.38, 26.71], [-0.0, 5.5, 25.67], [2.78, 9.06, 26.42], [1.67, 7.27, 25.65], [-9.16, 17.06, 25.58], [-0.32, 8.44, 25.6], [-6.16, 20.7, 25.61], [0.8, 1.31, 24.98], [-2.01, 6.58, 25.8], [-3.43, 10.97, 43.6], [-2.33, 15.94, 43.56], [-7.08, 10.19, 43.52], [-8.65, 15.21, 43.42], [-4.9, 9.22, 43.25], [-6.43, 14.83, 43.35], [-4.11, 14.41, 43.37], [-5.91, 19.54, 42.99], [-1.38, 10.04, 43.14], [-0.43, 14.93, 42.96], [-3.9, 12.5, 41.87], [-6.56, 16.39, 41.73], [-3.0, 16.96, 41.62], [-6.31, 13.35, 41.65], [-7.48, 11.2, 41.46], [0.18, 13.09, 41.6], [-9.54, 12.49, 41.37], [-5.12, 10.44, 41.27], [-1.68, 11.57, 41.35], [-5.07, 18.27, 41.26], [-0.35, 14.75, 39.82], [-6.19, 14.89, 39.71], [-3.93, 13.78, 39.75], [-2.82, 8.36, 39.58], [-1.07, 10.08, 39.51], [-2.58, 15.77, 39.51], [-8.46, 15.62, 39.45], [-7.38, 10.13, 39.27], [-5.1, 9.06, 39.28], [-4.84, 16.77, 39.19], [-0.14, 13.34, 37.78], [-9.59, 12.36, 37.74], [-6.18, 13.6, 37.71], [-1.77, 11.44, 37.62], [-3.83, 12.77, 37.55], [-5.35, 18.49, 37.56], [-4.98, 10.65, 37.49], [-2.18, 14.6, 37.39], [-4.68, 7.49, 37.38], [-7.35, 11.53, 37.33], [-4.94, 16.76, 35.89], [-10.0, 13.93, 35.82], [0.61, 12.14, 35.81], [-7.26, 9.79, 35.67], [-6.4, 14.83, 35.58], [-4.88, 9.1, 35.58], [-2.51, 8.41, 35.5], [-4.26, 13.69, 35.35], [-2.8, 15.72, 35.35], [-7.87, 12.89, 35.27], [-5.46, 18.12, 33.83], [-5.08, 10.71, 33.78], [-1.48, 11.22, 33.77], [-4.78, 7.55, 33.68], [0.17, 13.06, 33.61], [-7.46, 11.17, 33.6], [-1.89, 14.38, 33.54], [-6.64, 16.06, 33.45], [-3.22, 17.29, 33.42], [-3.52, 12.49, 33.38], [-7.99, 12.87, 31.94], [-4.67, 9.15, 31.86], [-5.44, 19.5, 31.85], [-4.34, 14.05, 31.73], [-2.59, 15.78, 31.63], [-1.06, 10.05, 31.63], [-6.95, 9.87, 31.53], [0.26, 12.06, 31.41], [-6.61, 14.78, 31.4], [-3.3, 11.06, 31.32], [-7.82, 11.51, 29.74], [-1.99, 14.24, 29.82], [-4.63, 7.86, 29.78], [-3.29, 17.13, 29.78], [-5.34, 18.31, 29.85], [-3.85, 12.74, 29.64], [-6.61, 16.25, 29.44], [-9.93, 12.76, 29.59], [-6.16, 13.23, 29.46], [0.29, 13.46, 29.51], [-3.39, 11.01, 27.81], [-2.48, 15.82, 27.89], [-6.93, 10.11, 28.0], [-9.0, 15.65, 27.48], [-4.9, 9.04, 27.59], [-6.55, 14.49, 27.46], [-4.08, 14.02, 27.51], [-5.73, 19.27, 27.87], [-1.21, 9.93, 27.36], [-0.32, 14.76, 27.32], [-3.81, 12.27, 25.89], [-6.79, 16.88, 25.25], [-3.34, 17.5, 26.54], [-5.97, 13.07, 25.42], [-7.52, 11.16, 25.91], [0.26, 13.05, 25.97], [-8.18, 12.8, 27.34], [-5.41, 10.14, 25.47], [-1.26, 11.46, 25.4], [-5.27, 18.39, 25.87]], "largest_force_eV_per_A": 0.041}, "notes_on_the_results": {"warnings": ["The joined cell has rearranged, moving an atom of O in La₂O₃ by 2.3 Å, and another search could end elsewhere."]}, "run_times": ["structure search with the learned potential PET-MAD and D3 (344 atoms): 1,001 s on 16 vCPUs (AMD EPYC).", "r²SCAN+rVV10 potentials and edges of a bulk crystal in our DFT code, 2 runs (6 to 40 atoms): 5 to 14 s each on 16 vCPUs (AMD EPYC).", "HSE06 band edges of a bulk crystal in our DFT code (6 atoms): 10 s on 16 vCPUs (AMD EPYC).", "HSE06 band edges of a bulk crystal in our DFT code (40 atoms): 18 s on 60 vCPUs (AMD EPYC).", "r²SCAN+rVV10 relaxation of a slab in our DFT code, 2 runs (344 atoms): 1,724 to 3,151 s each on 60 vCPUs (Intel Xeon).", "r²SCAN+rVV10 single point of a slab in our DFT code, 2 runs (344 atoms): 398 to 484 s each on 60 vCPUs (Intel Xeon).", "r²SCAN+rVV10 relaxation of a slab in our DFT code, 3 runs (144 to 200 atoms): 239 to 918 s each on 16 vCPUs (Intel Xeon).", "r²SCAN+rVV10 single point of a slab in our DFT code, 3 runs (144 to 200 atoms): 153 to 424 s each on 16 vCPUs (Intel Xeon)."]}